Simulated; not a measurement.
{"reaction": "Hf(MeCp)2(CH3)2 + cyclo[OSiH2OSiH2] → Hf(OSiH2OSiH2CH3)(MeCp)2(CH3)", "site": "cyclo[OSiH2OSiH2] stands for a siloxane ring of two Si. The surface is silica.", "what": "Exchange, which opens the ring. It breaks Hf–C and Si–O, and makes Hf–O and Si–C.", "abbreviations": {"MeCp": "methylcyclopentadienyl, C6H7"}, "about": "In area-selective deposition, unwanted growth often starts at a few sites or flaws of the surface that should stay bare. This is one first reaction at such a site, of a precursor, a fragment of one, an inhibitor, a co-reactant or a by-product. The second reactant is a small molecule that stands for one site of a surface, and its other groups only cap the bonds that would go on into the solid. It's free in the gas, so it lacks the solid's stiffness, crowding and neighbouring sites, and a cap that bends round and binds can set a value or a trend. Each molecule is taken as a monomer, though some dimerise, as many of Al's do. The entropies and rates are those of two free molecules, so they don't give a chance of sticking to a surface. The reaction was listed by rule, so the same pair may react faster in another way, and its molecules may never have been made. A complex may be held by a cap, and needn't be the lowest. Formulas show which atoms were joined at the start, and no multiple bonds.", "method": {"program": "PySCF 2.15.1, in Gaussian basis sets with density fitting. Elements beyond Kr have scalar-relativistic core potentials, and lighter ones no relativity.", "search": "The learned potential OrbMol-v2 searched each molecule's shapes, conformers and spins. It sought the path from random guesses with the bonds half made, and by drawing the free molecules together, and followed each saddle down on both sides. Isomers of one complex are taken to interconvert freely.", "structures": "The lowest few forms of each molecule and the lowest path's saddles were relaxed in ωB97X-D3(BJ), in def2-TZVP with def2-SVP on C and H. So were that path's intermediates, and the reactants' complex and the deepest one where the potential binds them by over 34 kJ/mol, in one whole spin. That functional also gave the harmonic vibrations (by finite differences), the dipoles, the Mayer bond orders and the Hirshfeld charges, whose free atoms are spherical, spin-restricted Hartree–Fock ones.", "energies": "Single points on those structures in def2-TZVPD, with no counterpoise correction. ωB97M-V is the main method, and each molecule has the spin that is lowest in it. Open shells are unrestricted, and so is a singlet saddle, pair's complex or molecule with a partly filled d shell, where ωB97X-D3(BJ) finds that lower. Those states were tested for stability only in that functional, from which the others start. The d⁰ molecules of Cr, Ru and Os were tested too, unless a doubt says otherwise, but are taken as open shells only where all four functionals prefer that by 8 kJ/mol or more, since exact exchange favours it. Other singlet molecules are restricted and untested. r²SCAN has no exact exchange, and usually puts barriers too low. Spin–orbit coupling is left out, but for the levels of free O, OH and halogen atoms, which are from separate first-order PBE0 runs in our DFT code.", "thermal_terms": "Ideal gases at 1 bar, of rigid rotors with unscaled harmonic vibrations, each in one conformer. The entropy of modes under about 100 cm⁻¹ is damped by Grimme's formula. All the methods share these terms.", "rates": "Transition-state theory from the free reactants over each saddle, with Eckart's tunnelling. That is in series with their meeting, as hard spheres 5 Å across, and with the products' parting, by detailed balance with such a meeting (or for a single product, with its falling apart at kT/h). They're forward rates, in the limit of high pressure, with any complex in a steady state. An error of 10 kJ/mol changes one eightfold at 300 °C. The shared entropies' error can be tenfold too, and isn't in the spread."}, "known_errors": ["Against measurements on small molecules, ωB97M-V missed three of our five marks. Its reaction enthalpies are off by 7 kJ/mol on average (8%) in 27 cases with no transition metal, which passed, and by 20 (24%) in 14 with one, which missed. Its 16 rates of abstraction are off threefold on average, which passed. Its 12 other rates are off twentyfold, and their changes between like cases by 106%, which missed. The worst are its only two of transition metals: Ti(NMe2)4 with NH3 is ten million times too slow, for no known reason, and Fe(CO)4 with H2, which changes spin, 20,000 times too fast. Its 20 activation energies are off by 7 kJ/mol (42%), which missed. In that order CCSD(T), which lacks that Ti case, is off by 6%, 16%, elevenfold, eightfold and 21%. Four more cases have no calculated rate. Nearly all the rates are of silanes and germanes, and none is of Mo, W, Ru, Rh or Ir, nor of an exchange between centres, a silylation, an addition to an oxo or a transfer of O.", "In 47 random cases with a rate, most of them small, a separate search from other random starts gave one over ten times higher in 1 (2%), by 300,000 times, and over ten times lower in 2.", "DFT refines only the potential's lowest saddle for a stage, unless that fails. ", "No site's model was checked against a measurement on a surface. So a small difference between two sites may be chance."], "molecules": {"Hf(MeCp)2(CH3)2": {"spin": "singlet", "reacting_bonds": ["Hf–C 2.26 Å, order 1.08"], "charges_e": ["Hf +0.53"], "dipole_D": 1.94, "symmetry_number": 2}, "cyclo[OSiH2OSiH2]": {"spin": "singlet", "reacting_bonds": ["Si–O 1.68 Å, order 1.06"], "charges_e": ["Si +0.50"], "dipole_D": 0.0, "symmetry_number": 4}, "Hf(OSiH2OSiH2CH3)(MeCp)2(CH3)": {"spin": "singlet", "reacting_bonds": ["Hf–O 1.98 Å, order 0.92", "Si–C 1.86 Å, order 1.12"], "charges_e": ["Hf +0.58", "Si +0.41"], "dipole_D": 2.69, "symmetry_number": 1}}, "the_parted_bond_in_the_product": "Hf–C 4.86 Å, order 0.00", "reaction_enthalpy_at_298_K_kJ_mol": {"ωB97M-V": -223.4, "PW6B95-D3(BJ)": -222.2, "PBE0-D3(BJ)": -226.4, "r²SCAN-D4": -226.6, "range": "4.4 kJ/mol, 2% of their mean size", "signs": "agree"}, "of_which_zero_point_kJ_mol": 6.3, "reaction_entropy_at_298_K_J_mol_K": -150.4, "ωB97M-V_reaction_free_energy_at_1_bar_kJ_mol": {"100 °C": -165.7, "200 °C": -148.4, "300 °C": -130.8, "400 °C": -113.2}, "paths": [{"whole_spin": "singlet", "tries": 196, "path": "The lowest found. A lower one may exist.", "stages": [{"imaginary_mode_cm-1": "138i", "enthalpy_over_the_free_reactants_at_298_K_kJ_mol": {"ωB97M-V": 1.0, "PW6B95-D3(BJ)": -11.0, "PBE0-D3(BJ)": 3.6, "r²SCAN-D4": 9.6, "range": "20.6 kJ/mol, of values near zero", "signs": "differ"}, "of_which_zero_point_kJ_mol": 12.0, "entropy_at_298_K_J_mol_K": -201.2, "parting": ["Hf–C 2.45 Å, order 0.75", "Si–O 1.70 Å, order 0.87"], "forming": ["Hf–O 2.27 Å, order 0.26", "Si–C 2.58 Å, order 0.26"], "charge_on_the_first_reactants_atoms_e": 0.0, "structure_Å": "Hf 0.00 0.00 0.00; C -1.78 -1.51 0.73; H -2.55 -0.76 0.48; H -1.98 -2.37 0.07; H -2.10 -1.82 1.75; C 2.33 0.17 -0.04; H 2.79 -0.74 -0.45; H 2.72 1.00 -0.65; H 2.75 0.32 0.97; C 1.12 0.78 3.34; H 0.75 -0.17 3.74; H 2.16 0.63 3.01; H 1.14 1.50 4.17; C 0.26 1.28 2.21; C 0.66 2.16 1.17; H 1.67 2.55 1.03; C -0.46 2.43 0.36; H -0.47 3.09 -0.51; C -1.56 1.71 0.88; H -2.58 1.71 0.48; C -1.12 1.02 2.03; H -1.73 0.38 2.67; C 1.26 1.92 -2.77; H 1.19 2.74 -2.05; H 2.32 1.60 -2.82; H 0.99 2.31 -3.76; C 0.38 0.75 -2.41; C 0.77 -0.61 -2.35; H 1.78 -0.98 -2.48; C -0.37 -1.40 -2.06; H -0.39 -2.48 -1.93; C -1.48 -0.52 -1.97; H -2.51 -0.81 -1.78; C -1.02 0.79 -2.19; H -1.64 1.69 -2.20; O 1.50 -3.45 2.58; Si 0.02 -2.76 2.09; H -0.59 -2.17 3.29; H -0.73 -3.83 1.43; O 0.96 -1.70 1.15; Si 2.41 -2.42 1.66; H 3.30 -1.55 2.44; H 3.12 -3.08 0.54"}]}], "rates": {"°C": [100, 200, 300, 400], "log10_rate_constant_cm3_per_molecule_and_s": {"ωB97M-V": [-17.1, -17.0, -16.9, -16.8], "PW6B95-D3(BJ)": [-15.5, -15.7, -15.8, -15.9], "PBE0-D3(BJ)": [-17.5, -17.3, -17.1, -17.0], "r²SCAN-D4": [-18.3, -18.0, -17.7, -17.5], "range": [2.8, 2.3, 1.9, 1.6]}, "ωB97M-V_log10_chance_per_collision": [-7.5, -7.5, -7.4, -7.3], "ωB97M-V_limited_at_300_°C_by": "a saddle", "ωB97M-V_tunnelling_factor_at_the_highest_saddle": [1.0, 1.0, 1.0, 1.0]}, "doubts": ["Some of these results are doubtful; see the notes after them."], "notes_on_the_results": {"doubts": ["Its highest saddle lies below the free reactants in electronic energy, where transition-state theory overstates the rate. No barrier was sought on the way into the complex before it."]}, "run_times": ["search over shapes, conformers and spins, with the learned potential OrbMol-v2, 2 runs (35 to 43 atoms): 327 to 692 s each on 16 vCPUs (AMD EPYC).", "ωB97X-D3(BJ) relaxations and vibrations, and single points in four functionals, in PySCF (35 atoms): 4,568 s on 16 vCPUs (AMD EPYC).", "search over shapes, conformers and spins, with the learned potential OrbMol-v2 (8 atoms): 16 s on 4 vCPUs (AMD EPYC).", "ωB97X-D3(BJ) relaxations and vibrations, and single points in four functionals, in PySCF (8 atoms): 87 s on 8 vCPUs (AMD EPYC).", "ωB97X-D3(BJ) relaxations and vibrations, and single points in four functionals, in PySCF (43 atoms): 11,674 s on 32 vCPUs (AMD EPYC).", "search for a reaction's path, with the learned potential OrbMol-v2 (43 atoms): 3,537 s on 16 vCPUs (AMD EPYC).", "ωB97X-D3(BJ) saddle search and vibrations, and single points in four functionals, in PySCF (43 atoms): 8,663 s on 32 vCPUs (AMD EPYC).", "search for a reaction's path, with the learned potential OrbMol-v2 (43 atoms): 2,347 s on 32 vCPUs (AMD EPYC)."]}